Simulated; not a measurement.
{"material": "F-43m AlP(100) on I-42m Cu₂WS₄(001)", "family": "junctions of semiconductors and insulators", "design": {"substrate": "Cu2WS4", "film": "AlP", "fit": 1}, "method": "One abrupt interface between two stoichiometric slabs in vacuum, at 0 K, with the film strained to the substrate. Indices are on the axes of each space group's standard setting. Each crystal was relaxed beforehand in r²SCAN+rVV10 in VASP. The learned potential PET-MAD ranked its faces and endings, and with D3 chose the arrangement, and but for magnetic metals and some other magnets set the film's thinning and inner displacements and each slab's far face, which DFT holds as they are. r²SCAN+rVV10 in our DFT code (PAW, 480 eV, dipole correction) relaxed up to 6 Å on each side of the interface, and the same atoms of each slab alone, for up to three pairs of endings. The values are those of the pair with the highest work of separation less the cost of its two cuts, which is the potential's less what the bare slabs gain in DFT. Band edges are those of the unstrained bulk crystals in HSE06, plus any spin–orbit shift from r²SCAN in VASP, lined up by the atoms' potentials in each slab's middle, and followed to the interface along any field there.", "check_against_measurements": {"summary": "The valence offsets were compared with published measurements on 103 pairs, whatever face was measured, and the conduction offsets on 40, many of them derived from measured gaps. They were 0.91 and 0.93 eV off (root mean square). Half of the valence offsets were within 0.38 eV, but 19 missed by over 1 eV, and the worst by 3.9 eV. Sorted afterwards, those with a face that is said to be made neutral by a partly filled plane, or with a warning of a field, did no better than predicting no change, and those with a gap of over 6 eV were about 1.2 eV off. The work and the dipole are unchecked. About a fifth of the library was added after this comparison: most of its magnets, ordered alloys and semimetals, every crystal of over 24 atoms, and those with Pr, Nd or a noble gas.", "properties": {"valence offset": {"bar": "missed, with a mean error in a change of 0.92 eV, against a bar of 0.35 and 1.76 for predicting no change", "least_change_taken_as_resolved": "0.95 eV"}, "conduction offset": {"bar": "missed, with a mean error in a change of 0.70 eV, against a bar of 0.35 and 1.42 for predicting no change", "least_change_taken_as_resolved": "0.95 eV"}}}, "known_limit": "Our DFT code often warns that a k-mesh, which is shifted off Γ, lacks the crystal's symmetry. For 107 bulk crystals with that warning, the HSE06 gaps were within 0.1 eV of VASP's. Its effect on the slabs is untested.", "warnings": ["Nothing tests how far the two crystals would react in time, or whether this interface could be grown. Other faces, endings or oxygen contents can give very different values."], "caution": "Some of these results are doubtful; see the notes after them.", "substrate": {"formula": "Cu2WS4", "space_group": "I-42m", "lattice_lengths_A": [5.397, 5.397, 10.104], "face": "(001)", "cells_in_the_ending": 1, "outer_planes_before_relaxing": "S₂, Cu₂W at 1.3 Å, S₂ at 2.6 Å", "on_the_relaxed_bare_face": "each element's outermost atom lies at a depth of 0.0 Å for S, 1.3 Å for W and 1.3 Å for Cu", "hse06_gap_eV": 2.3, "r2scan_rvv10_gap_without_spin_orbit_coupling_eV": 1.61, "spin_orbit_coupling_included": true, "bare_ionisation_energy_eV": 6.32, "bare_electron_affinity_eV": 4.02}, "film": {"formula": "AlP", "space_group": "F-43m", "lattice_lengths_A": [5.464, 5.464, 5.464], "face": "(100)", "cells_in_the_ending": 2, "outer_planes_before_relaxing": "Al, P₂ at 1.4 Å, Al₂ at 2.7 Å", "on_the_relaxed_bare_face": "each element's outermost atom lies at a depth of 0.0 Å for Al and 0.1 Å for P", "note": "The lattice lengths are the unstrained crystal's, and the bare levels the strained film's.", "hse06_gap_eV": 2.27, "r2scan_rvv10_gap_without_spin_orbit_coupling_eV": 1.86, "spin_orbit_coupling_included": false, "bare_ionisation_energy_eV": 5.98, "bare_electron_affinity_eV": 3.72}, "fit": "2 cells of AlP(100) on 1 of Cu₂WS₄(001), with [001] along [100], in 29.1 Å² and 56 atoms; the film is strained by −1.2% and −1.2% in the plane and +1.2% along its normal", "values": {"valence_offset_eV": 1.5, "conduction_offset_eV": 1.46, "work_of_separation_J_per_m2": 0.58, "shortest_distance_across_A": 2.51, "interface_dipole_eV": 1.15, "alignment": "staggered (type II), with the lower conduction edge in Cu₂WS₄ and the higher valence edge in AlP"}, "standard_errors": {}, "definitions": {"valence_offset_eV": "The film's valence edge less the substrate's.", "conduction_offset_eV": "The film's conduction edge less the substrate's.", "work_of_separation_J_per_m2": "The energy to part the interface into two relaxed slabs, with the film still strained.", "shortest_distance_across_A": "The shortest distance between an atom of the substrate and one of the film.", "interface_dipole_eV": "How far joining raises the film's levels against the substrate's, from where a common vacuum level puts them."}, "search": ["the learned potential PET-MAD, with D3's dispersion, relaxed 32 placings of 2 pairs of endings, and has a work of separation of 0.78 J/m² for this one", "Cu₂WS₄ ends, before relaxing and in one cell of its face, in S₂, Cu₂W at 1.3 Å, S₂ at 2.6 Å", "AlP(100) is made neutral by a partly filled outer plane, and ends, before relaxing and in 2 cells of its face, in Al, P₂ at 1.4 Å, Al₂ at 2.7 Å"], "other_endings": ["in the same DFT with AlP ending in P, Al₂ at 1.4 Å, P₂ at 2.7 Å, which ranks 0.80 J/m² behind: valence offset −0.80 eV, conduction offset −0.84 eV, dipole +0.23 eV and work of separation 0.08 J/m², with a bare ionisation energy of 7.35 eV for AlP and P–S nearest across (its joined cell's furthest atom, of S, moved 1.03 Å; less sure, for a field in a slab, next to no gap in the joined cell and states deep in a bare slab's gap)"], "bonding": "shortest distance across 2.51 Å (Al–S, the film's atom first); contacts within 1.17 times their covalent radii and 0.7 Å of both atoms' shortest: Al–S 6.9 per nm² at 2.51 Å", "structure": {"cell_A": [[5.397, 0.0, 0.0], [0.0, 5.397, 0.0], [0.0, 0.0, 50.4]], "symbols": "S S Cu Cu W S S S S Cu Cu W S S S S Cu Cu W S S S S Cu Cu W S S Al P P Al Al P P Al Al P P Al Al P P Al Al P P Al Al P P Al Al P P Al", "substrate_atoms": 28, "positions_from_the_learned_potential_A": [[3.99, 3.99, 6.65], [1.41, 1.41, 6.65], [0.0, 2.69, 7.95], [2.7, 0.0, 7.95], [2.7, 2.7, 7.93], [1.41, 3.98, 9.23], [3.98, 1.41, 9.23], [1.29, 1.29, 11.77], [4.11, 4.11, 11.77], [2.7, 0.0, 13.05], [0.0, 2.7, 13.05], [0.0, 0.0, 13.05], [4.11, 1.29, 14.34], [1.29, 4.11, 14.34], [3.99, 3.99, 16.82], [1.41, 1.41, 16.82], [0.0, 2.7, 18.11], [2.7, 0.0, 18.11], [2.7, 2.7, 18.11], [1.41, 3.99, 19.4], [3.99, 1.41, 19.4], [1.32, 1.32, 21.92], [4.08, 4.08, 21.92], [2.7, 0.0, 23.23], [0.01, 2.7, 23.23], [0.01, 5.4, 23.12], [4.14, 1.27, 24.53], [1.27, 4.13, 24.53], [2.69, 5.4, 43.74], [1.16, 1.54, 43.75], [4.24, 3.86, 43.75], [2.71, 2.7, 42.32], [0.0, 0.0, 42.33], [1.37, 4.06, 40.92], [4.04, 1.34, 40.92], [2.7, 0.0, 39.53], [0.01, 2.7, 39.55], [1.35, 1.35, 38.16], [4.05, 4.05, 38.16], [2.7, 2.7, 36.78], [0.0, 5.4, 36.78], [1.35, 4.05, 35.4], [4.05, 1.35, 35.4], [2.7, 5.4, 34.01], [0.0, 2.7, 34.01], [1.35, 1.35, 32.63], [4.05, 4.05, 32.63], [2.7, 2.7, 31.23], [0.0, 0.0, 31.23], [1.35, 4.05, 29.88], [4.05, 1.35, 29.88], [2.7, 0.0, 28.46], [0.0, 2.7, 28.45], [1.49, 1.49, 27.09], [3.9, 3.91, 27.09], [5.4, 5.4, 26.27]], "relaxed_positions_A": [[3.99, 3.99, 6.65], [1.41, 1.41, 6.65], [0.0, 2.69, 7.95], [2.7, 0.0, 7.95], [2.7, 2.7, 7.93], [1.41, 3.98, 9.23], [3.98, 1.41, 9.23], [1.29, 1.29, 11.77], [4.11, 4.11, 11.77], [2.7, 0.0, 13.05], [0.0, 2.7, 13.05], [0.0, 0.0, 13.05], [4.11, 1.29, 14.34], [1.29, 4.11, 14.34], [3.99, 3.99, 16.82], [1.41, 1.41, 16.82], [0.0, 2.7, 18.11], [2.7, 0.0, 18.11], [2.7, 2.7, 18.11], [1.41, 3.99, 19.4], [3.99, 1.41, 19.4], [1.34, 1.34, 21.92], [4.06, 4.06, 21.92], [2.7, 0.0, 23.26], [0.0, 2.7, 23.26], [0.0, 5.4, 23.09], [4.15, 1.25, 24.53], [1.25, 4.15, 24.53], [2.69, 5.4, 43.73], [1.16, 1.55, 43.74], [4.24, 3.87, 43.74], [2.7, 2.7, 42.31], [-0.0, 0.0, 42.31], [1.36, 4.06, 40.91], [4.04, 1.34, 40.91], [2.7, 0.0, 39.52], [0.0, 2.7, 39.54], [1.35, 1.35, 38.15], [4.05, 4.05, 38.15], [2.7, 2.7, 36.77], [-0.0, 5.4, 36.77], [1.35, 4.05, 35.38], [4.05, 1.35, 35.38], [2.7, 5.4, 34.0], [-0.0, 2.7, 34.0], [1.35, 1.35, 32.62], [4.05, 4.05, 32.62], [2.7, 2.7, 31.22], [-0.0, 0.0, 31.23], [1.34, 4.06, 29.85], [4.05, 1.34, 29.85], [2.7, 0.0, 28.44], [-0.0, 2.7, 28.44], [1.51, 1.52, 27.04], [3.88, 3.88, 27.04], [5.4, 5.4, 26.32]], "largest_force_eV_per_A": 0.015}, "notes_on_the_results": {"warnings": ["AlP's bare levels, and so the dipole, are those of its partly filled plane, and may be far from a real surface's. So may the line-up, where the crystals hardly bond.", "The joined cell has next to no gap in r²SCAN, so the offsets depend on how the states there are filled.", "Alone, the slab of AlP has rearranged, moving an atom of Al by 1.2 Å. Its bare levels are that slab's, and the work is measured against it."]}, "run_times": ["structure search with the learned potential PET-MAD and D3 (56 atoms): 159 s on 16 vCPUs (AMD EPYC).", "r²SCAN+rVV10 potentials and edges of a bulk crystal in our DFT code, 2 runs (2 to 7 atoms): 9 to 12 s each on 16 vCPUs (AMD EPYC).", "HSE06 band edges of a bulk crystal in our DFT code, 2 runs (2 to 7 atoms): 4 to 12 s each on 16 vCPUs (AMD EPYC).", "r²SCAN+rVV10 relaxation of a slab in our DFT code, 5 runs (28 to 56 atoms): 18 to 144 s each on 16 vCPUs (AMD EPYC).", "r²SCAN+rVV10 single point of a slab in our DFT code, 5 runs (28 to 56 atoms): 7 to 55 s each on 16 vCPUs (AMD EPYC)."]}